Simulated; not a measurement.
{"series": "Reactions of Ta((CH3)3CN)(N(CH3)2)3 in the gas: addition at Ta–(CH3)3CN", "what_changes": "the other molecule", "about": "These values are gathered from the members' own records, and the series may have further members that aren't given here. A pair of members is compared in the methods that have both. The methods disagree on it if two put it in opposite orders, each by more than any stated margin, and it's otherwise too close to tell if one is within that margin. Signs are counted likewise. A percentage is null where the mean size is within the margin. Agreement between methods doesn't show that they're right.", "quantities": [{"quantity": "the reaction's enthalpy at 298 K, in kJ/mol", "methods_and_checks": ["Single points in def2-TZVPD in PySCF, on ωB97X-D3(BJ) structures (or in a few cases ωB97X-V's) that the learned potential OrbMol-v2 proposed, with harmonic thermal terms. Each is one reaction of free molecules in the gas, which was listed by rule, and the pair may react faster in another way. Against measurements on small molecules, ωB97M-V missed three of our five marks. Its reaction enthalpies are off by 7 kJ/mol on average (8%) in 27 cases with no transition metal, which passed, and by 20 (24%) in 14 with one, which missed. Its 16 rates of abstraction are off threefold on average, which passed. Its 12 other rates are off twentyfold, and their changes between like cases by 106%, which missed. The worst are its only two of transition metals: Ti(NMe2)4 with NH3 is ten million times too slow, for no known reason, and Fe(CO)4 with H2, which changes spin, 20,000 times too fast. Its 20 activation energies are off by 7 kJ/mol (42%), which missed. In that order CCSD(T), which lacks that Ti case, is off by 6%, 16%, elevenfold, eightfold and 21%. Four more cases have no calculated rate. Nearly all the rates are of silanes and germanes, and none is of Mo, W, Ru, Rh or Ir, nor of an exchange between centres, a silylation, an addition to an oxo or a transfer of O."], "members": [{"member": "Ta((CH3)3CN)(N(CH3)2)3 + BCl3 → Ta(BCl2NC(CH3)3)(N(CH3)2)3Cl", "note": "Its own record has doubts.", "ωB97M-V": -182.1, "PW6B95-D3(BJ)": -183.3, "PBE0-D3(BJ)": -170.3, "r²SCAN-D4": -173.3}, {"member": "Ta((CH3)3CN)(N(CH3)2)3 + BH3 → TaH(BH2NC(CH3)3)(N(CH3)2)3", "note": "Its own record has doubts.", "ωB97M-V": -134.7, "PW6B95-D3(BJ)": -135.6, "PBE0-D3(BJ)": -134.9, "r²SCAN-D4": -135.9}, {"member": "Ta((CH3)3CN)(N(CH3)2)3 + CH3OH → Ta((CH3)3CNH)(N(CH3)2)3(CH3O)", "note": "Its own record has doubts.", "ωB97M-V": -112.4, "PW6B95-D3(BJ)": -102.3, "PBE0-D3(BJ)": -101.3, "r²SCAN-D4": -113.6}, {"member": "Ta((CH3)3CN)(N(CH3)2)3 + H2 → TaH((CH3)3CNH)(N(CH3)2)3", "note": "Its own record has doubts.", "ωB97M-V": 10.4, "PW6B95-D3(BJ)": 19.1, "PBE0-D3(BJ)": 11.9, "r²SCAN-D4": 16.9}, {"member": "Ta((CH3)3CN)(N(CH3)2)3 + H2O → Ta((CH3)3CNH)(N(CH3)2)3(OH)", "note": "Its own record has doubts.", "ωB97M-V": -97.3, "PW6B95-D3(BJ)": -86.7, "PBE0-D3(BJ)": -85.8, "r²SCAN-D4": -98.2}, {"member": "Ta((CH3)3CN)(N(CH3)2)3 + HCl → Ta((CH3)3CNH)(N(CH3)2)3Cl", "note": "Its own record has doubts.", "ωB97M-V": -149.4, "PW6B95-D3(BJ)": -145.2, "PBE0-D3(BJ)": -146.3, "r²SCAN-D4": -151.6}, {"member": "Ta((CH3)3CN)(N(CH3)2)3 + HI → Ta((CH3)3CNH)(N(CH3)2)3I", "note": "Its own record has doubts.", "ωB97M-V": -145.3, "PW6B95-D3(BJ)": -143.9, "PBE0-D3(BJ)": -148.4, "r²SCAN-D4": -145.2}, {"member": "Ta((CH3)3CN)(N(CH3)2)3 + N2H4 → Ta((CH3)3CNH)(N(CH3)2)3(NH2NH)", "note": "Its own record has doubts.", "ωB97M-V": -67.0, "PW6B95-D3(BJ)": -60.1, "PBE0-D3(BJ)": -58.3, "r²SCAN-D4": -68.8}, {"member": "Ta((CH3)3CN)(N(CH3)2)3 + NH3 → Ta((CH3)3CNH)(N(CH3)2)3(NH2)", "note": "Its own record has doubts.", "ωB97M-V": -48.1, "PW6B95-D3(BJ)": -38.1, "PBE0-D3(BJ)": -40.6, "r²SCAN-D4": -47.9}, {"member": "Ta((CH3)3CN)(N(CH3)2)3 + Si2H6 → Ta(SiH3NC(CH3)3)(N(CH3)2)3(SiH3)", "note": "Its own record has doubts.", "ωB97M-V": -28.7, "PW6B95-D3(BJ)": -30.0, "PBE0-D3(BJ)": -19.2, "r²SCAN-D4": -17.3}, {"member": "Ta((CH3)3CN)(N(CH3)2)3 + SiH2Cl2 → Ta(SiH2ClNC(CH3)3)(N(CH3)2)3Cl", "note": "Its own record has doubts.", "ωB97M-V": -111.5, "PW6B95-D3(BJ)": -114.6, "PBE0-D3(BJ)": -106.6, "r²SCAN-D4": -108.2}, {"member": "Ta((CH3)3CN)(N(CH3)2)3 + SiH4 → Ta((CH3)3CNH)(N(CH3)2)3(SiH3)", "note": "Its own record has doubts.", "ωB97M-V": 16.8, "PW6B95-D3(BJ)": 17.9, "PBE0-D3(BJ)": 7.6, "r²SCAN-D4": 15.4}, {"member": "Ta((CH3)3CN)(N(CH3)2)3 + SiH4 → TaH(SiH3NC(CH3)3)(N(CH3)2)3", "note": "Its own record has doubts.", "ωB97M-V": -23.2, "PW6B95-D3(BJ)": -23.4, "PBE0-D3(BJ)": -19.7, "r²SCAN-D4": -18.7}], "agreement": {"margin": 4.0, "all methods": {"on_each_member's_sign": {"agree": 13, "disagree": 0}, "on_each_pair's_order": {"agree": 74, "disagree": 2, "too_close_to_tell": 2}}, "PW6B95-D3(BJ) against ωB97M-V": {"on_each_member's_sign": {"agree": 13, "disagree": 0}, "on_each_pair's_order": {"agree": 75, "disagree": 0, "too_close_to_tell": 3}, "mean_difference": 3.56, "mean_absolute_difference_as_percent_of_the_mean_size": 5.3, "mean_absolute_difference_in_changes_between_members_as_percent_of_their_mean_size": 7.7}, "PBE0-D3(BJ) against ωB97M-V": {"on_each_member's_sign": {"agree": 13, "disagree": 0}, "on_each_pair's_order": {"agree": 74, "disagree": 1, "too_close_to_tell": 3}, "mean_difference": 4.66, "mean_absolute_difference_as_percent_of_the_mean_size": 7.6, "mean_absolute_difference_in_changes_between_members_as_percent_of_their_mean_size": 9.5}, "r²SCAN-D4 against ωB97M-V": {"on_each_member's_sign": {"agree": 13, "disagree": 0}, "on_each_pair's_order": {"agree": 75, "disagree": 0, "too_close_to_tell": 3}, "mean_difference": 2.01, "mean_absolute_difference_as_percent_of_the_mean_size": 3.9, "mean_absolute_difference_in_changes_between_members_as_percent_of_their_mean_size": 6.5}}}, {"quantity": "the enthalpy of the fastest path's highest saddle over the free reactants at 298 K, in kJ/mol", "methods_and_checks": ["Single points in def2-TZVPD in PySCF, on ωB97X-D3(BJ) structures (or in a few cases ωB97X-V's) that the learned potential OrbMol-v2 proposed, with harmonic thermal terms. Each is one reaction of free molecules in the gas, which was listed by rule, and the pair may react faster in another way. Against measurements on small molecules, ωB97M-V missed three of our five marks. Its reaction enthalpies are off by 7 kJ/mol on average (8%) in 27 cases with no transition metal, which passed, and by 20 (24%) in 14 with one, which missed. Its 16 rates of abstraction are off threefold on average, which passed. Its 12 other rates are off twentyfold, and their changes between like cases by 106%, which missed. The worst are its only two of transition metals: Ti(NMe2)4 with NH3 is ten million times too slow, for no known reason, and Fe(CO)4 with H2, which changes spin, 20,000 times too fast. Its 20 activation energies are off by 7 kJ/mol (42%), which missed. In that order CCSD(T), which lacks that Ti case, is off by 6%, 16%, elevenfold, eightfold and 21%. Four more cases have no calculated rate. Nearly all the rates are of silanes and germanes, and none is of Mo, W, Ru, Rh or Ir, nor of an exchange between centres, a silylation, an addition to an oxo or a transfer of O."], "members": [{"member": "Ta((CH3)3CN)(N(CH3)2)3 + BCl3 → Ta(BCl2NC(CH3)3)(N(CH3)2)3Cl", "note": "Its own record has doubts.", "ωB97M-V": -11.4, "PW6B95-D3(BJ)": -9.3, "PBE0-D3(BJ)": -7.1, "r²SCAN-D4": -6.5}, {"member": "Ta((CH3)3CN)(N(CH3)2)3 + BH3 → TaH(BH2NC(CH3)3)(N(CH3)2)3", "note": "Its own record has doubts.", "ωB97M-V": -100.6, "PW6B95-D3(BJ)": -104.8, "PBE0-D3(BJ)": -109.2, "r²SCAN-D4": -108.7}, {"member": "Ta((CH3)3CN)(N(CH3)2)3 + CH3OH → Ta((CH3)3CNH)(N(CH3)2)3(CH3O)", "note": "Its own record has doubts.", "ωB97M-V": 0.4, "PW6B95-D3(BJ)": 8.3, "PBE0-D3(BJ)": -0.6, "r²SCAN-D4": -11.8}, {"member": "Ta((CH3)3CN)(N(CH3)2)3 + H2 → TaH((CH3)3CNH)(N(CH3)2)3", "note": "Its own record has doubts.", "ωB97M-V": 115.5, "PW6B95-D3(BJ)": 116.6, "PBE0-D3(BJ)": 101.7, "r²SCAN-D4": 99.3}, {"member": "Ta((CH3)3CN)(N(CH3)2)3 + H2O → Ta((CH3)3CNH)(N(CH3)2)3(OH)", "note": "Its own record has doubts.", "ωB97M-V": 9.0, "PW6B95-D3(BJ)": 15.8, "PBE0-D3(BJ)": 7.9, "r²SCAN-D4": -3.9}, {"member": "Ta((CH3)3CN)(N(CH3)2)3 + N2H4 → Ta((CH3)3CNH)(N(CH3)2)3(NH2NH)", "note": "Its own record has doubts.", "ωB97M-V": 49.3, "PW6B95-D3(BJ)": 56.7, "PBE0-D3(BJ)": 44.6, "r²SCAN-D4": 36.2}, {"member": "Ta((CH3)3CN)(N(CH3)2)3 + NH3 → Ta((CH3)3CNH)(N(CH3)2)3(NH2)", "note": "Its own record has doubts.", "ωB97M-V": 52.7, "PW6B95-D3(BJ)": 59.7, "PBE0-D3(BJ)": 48.2, "r²SCAN-D4": 41.4}, {"member": "Ta((CH3)3CN)(N(CH3)2)3 + Si2H6 → Ta(SiH3NC(CH3)3)(N(CH3)2)3(SiH3)", "note": "Its own record has doubts.", "ωB97M-V": 118.9, "PW6B95-D3(BJ)": 97.6, "PBE0-D3(BJ)": 110.8, "r²SCAN-D4": 115.8}, {"member": "Ta((CH3)3CN)(N(CH3)2)3 + SiH2Cl2 → Ta(SiH2ClNC(CH3)3)(N(CH3)2)3Cl", "note": "Its own record has doubts.", "ωB97M-V": -6.2, "PW6B95-D3(BJ)": -9.9, "PBE0-D3(BJ)": -6.3, "r²SCAN-D4": -2.8}, {"member": "Ta((CH3)3CN)(N(CH3)2)3 + SiH4 → Ta((CH3)3CNH)(N(CH3)2)3(SiH3)", "note": "Its own record has doubts.", "ωB97M-V": 121.4, "PW6B95-D3(BJ)": 111.9, "PBE0-D3(BJ)": 95.1, "r²SCAN-D4": 95.6}, {"member": "Ta((CH3)3CN)(N(CH3)2)3 + SiH4 → TaH(SiH3NC(CH3)3)(N(CH3)2)3", "note": "Its own record has doubts.", "ωB97M-V": 42.2, "PW6B95-D3(BJ)": 35.2, "PBE0-D3(BJ)": 33.6, "r²SCAN-D4": 35.7}], "agreement": {"margin": 4.0, "all methods": {"on_each_member's_sign": {"agree": 8, "disagree": 1, "too_close_to_tell": 2}, "on_each_pair's_order": {"agree": 45, "disagree": 5, "too_close_to_tell": 5}}, "PW6B95-D3(BJ) against ωB97M-V": {"on_each_member's_sign": {"agree": 10, "disagree": 0, "too_close_to_tell": 1}, "on_each_pair's_order": {"agree": 50, "disagree": 1, "too_close_to_tell": 4}, "mean_difference": -1.22, "mean_absolute_difference_as_percent_of_the_mean_size": 12.4, "mean_absolute_difference_in_changes_between_members_as_percent_of_their_mean_size": 13.2}, "PBE0-D3(BJ) against ωB97M-V": {"on_each_member's_sign": {"agree": 10, "disagree": 0, "too_close_to_tell": 1}, "on_each_pair's_order": {"agree": 50, "disagree": 1, "too_close_to_tell": 4}, "mean_difference": -6.59, "mean_absolute_difference_as_percent_of_the_mean_size": 12.9, "mean_absolute_difference_in_changes_between_members_as_percent_of_their_mean_size": 11.6}, "r²SCAN-D4 against ωB97M-V": {"on_each_member's_sign": {"agree": 8, "disagree": 0, "too_close_to_tell": 3}, "on_each_pair's_order": {"agree": 45, "disagree": 2, "too_close_to_tell": 8}, "mean_difference": -9.17, "mean_absolute_difference_as_percent_of_the_mean_size": 18.7, "mean_absolute_difference_in_changes_between_members_as_percent_of_their_mean_size": 13.0}}}]}